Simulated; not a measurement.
{"material": "Pnma CaSnO₃(100) on P-4m2 CdZnTe₂(100) [zincblende (110)]", "family": "junctions of semiconductors and insulators", "design": {"substrate": "CdZnTe2", "film": "CaSnO3", "fit": 1}, "method": "One abrupt interface between two stoichiometric slabs in vacuum, at 0 K, with the film strained to the substrate. Indices are on the axes of each space group's standard setting. Each crystal was relaxed beforehand in r²SCAN+rVV10 in VASP. The learned potential PET-MAD ranked its faces and endings, and with D3 chose the arrangement, and but for magnetic metals and some other magnets set the film's thinning and inner displacements and each slab's far face, which DFT holds as they are. r²SCAN+rVV10 in our DFT code (PAW, 480 eV, dipole correction) relaxed up to 6 Å on each side of the interface, and the same atoms of each slab alone, for up to three pairs of endings. The values are those of the pair with the highest work of separation less the cost of its two cuts, which is the potential's less what the bare slabs gain in DFT. Band edges are those of the unstrained bulk crystals in HSE06, plus any spin–orbit shift from r²SCAN in VASP, lined up by the atoms' potentials in each slab's middle, and followed to the interface along any field there.", "check_against_measurements": {"summary": "The valence offsets were compared with published measurements on 103 pairs, whatever face was measured, and the conduction offsets on 40, many of them derived from measured gaps. They were 0.91 and 0.93 eV off (root mean square). Half of the valence offsets were within 0.38 eV, but 19 missed by over 1 eV, and the worst by 3.9 eV. Sorted afterwards, those with a face that is said to be made neutral by a partly filled plane, or with a warning of a field, did no better than predicting no change, and those with a gap of over 6 eV were about 1.2 eV off. The work and the dipole are unchecked. About a fifth of the library was added after this comparison: most of its magnets, ordered alloys and semimetals, every crystal of over 24 atoms, and those with Pr, Nd or a noble gas.", "properties": {"valence offset": {"bar": "missed, with a mean error in a change of 0.92 eV, against a bar of 0.35 and 1.76 for predicting no change", "least_change_taken_as_resolved": "0.95 eV"}, "conduction offset": {"bar": "missed, with a mean error in a change of 0.70 eV, against a bar of 0.35 and 1.42 for predicting no change", "least_change_taken_as_resolved": "0.95 eV"}}}, "warnings": ["Under this face, CdZnTe₂'s ordered cell has planes with unlike shares of Cd and Zn, where a random alloy's are alike. So its bare levels and the values belong to this ordering and ending, and needn't be the alloy's.", "CdZnTe₂ is a small ordered cell, which stands for a crystal whose mixed atoms are usually disordered. Its gap and band edges may differ from a random one's by a few tenths of an eV.", "Nothing tests how far the two crystals would react in time, or whether this interface could be grown. Other faces, endings or oxygen contents can give very different values."], "substrate": {"formula": "CdZnTe2", "space_group": "P-4m2", "lattice_lengths_A": [4.431, 4.431, 6.381], "face": "(100)", "cells_in_the_ending": 1, "outer_planes_before_relaxing": "ZnTe, CdTe at 2.2 Å", "on_the_relaxed_bare_face": "each element's outermost atom lies at a depth of 0.0 Å for Te, 0.8 Å for Zn and 2.3 Å for Cd", "hse06_gap_eV": 1.53, "r2scan_rvv10_gap_without_spin_orbit_coupling_eV": 1.36, "spin_orbit_coupling_included": true, "bare_ionisation_energy_eV": 5.42, "bare_electron_affinity_eV": 3.89}, "film": {"formula": "CaSnO3", "space_group": "Pnma", "lattice_lengths_A": [5.683, 7.885, 5.51], "face": "(100)", "cells_in_the_ending": 1, "outer_planes_before_relaxing": "O₂, CaO at 0.9 Å, Sn₂O at 1.2 Å, Ca at 1.4 Å", "on_the_relaxed_bare_face": "each element's outermost atom lies at a depth of 0.0 Å for O, 0.6 Å for Ca and 1.0 Å for Sn", "note": "The lattice lengths are the unstrained crystal's, and the bare levels the strained film's.", "hse06_gap_eV": 4.21, "r2scan_rvv10_gap_without_spin_orbit_coupling_eV": 3.25, "spin_orbit_coupling_included": true, "bare_ionisation_energy_eV": 8.17, "bare_electron_affinity_eV": 3.96}, "fit": "2 cells of CaSnO₃(100) on 3 of CdZnTe₂(100), with [010] along [011], in 84.8 Å² and 200 atoms; the film is strained by −0.3% and −2.1% in the plane and +0.9% along its normal", "values": {"valence_offset_eV": -2.32, "conduction_offset_eV": 0.36, "work_of_separation_J_per_m2": 0.54, "shortest_distance_across_A": 1.87, "interface_dipole_eV": 0.43, "alignment": "straddling (type I), with the lower conduction edge in CdZnTe₂ and the higher valence edge in CdZnTe₂"}, "standard_errors": {"valence_offset_eV": 0.39, "conduction_offset_eV": 0.39, "interface_dipole_eV": 0.34, "shortest_distance_across_A": 0.16}, "definitions": {"valence_offset_eV": "The film's valence edge less the substrate's.", "conduction_offset_eV": "The film's conduction edge less the substrate's.", "work_of_separation_J_per_m2": "The energy to part the interface into two relaxed slabs, with the film still strained.", "shortest_distance_across_A": "The shortest distance between an atom of the substrate and one of the film.", "interface_dipole_eV": "How far joining raises the film's levels against the substrate's, from where a common vacuum level puts them.", "standard_errors": "Rough allowances for tied endings, a field in a slab, charge in r²SCAN's bands or a semimetal's gap on the k-mesh. They aren't statistical, and leave out the method's own error."}, "search": ["the learned potential PET-MAD, with D3's dispersion, relaxed 32 placings of 2 pairs of endings, and has a work of separation of 0.66 J/m² for this one", "CdZnTe₂ ends, before relaxing and in one cell of its face, in ZnTe, CdTe at 2.2 Å", "CaSnO₃ ends, before relaxing and in one cell of its face, in O₂, CaO at 0.9 Å, Sn₂O at 1.2 Å, Ca at 1.4 Å", "CdZnTe₂'s indices are on its ordered cell's axes, and its (100) is the (110) face of its parent zincblende"], "other_endings": ["in the same DFT with CdZnTe₂ ending in CdTe, ZnTe at 2.2 Å, which ranks 0.01 J/m² behind: valence offset −3.10 eV, conduction offset −0.42 eV, dipole −0.25 eV and work of separation 0.53 J/m², with a bare ionisation energy of 5.32 eV for CdZnTe₂ and O–Cd nearest across (its joined cell's furthest atom, of Te, moved 0.59 Å)", "another pair of endings ties with the first, in this ranking or in the potential's alone, so its values could have come first"], "bonding": "shortest distance across 1.87 Å (O–Zn, the film's atom first); contacts within 1.17 times their covalent radii and 0.7 Å of both atoms' shortest: O–Zn 3.5 per nm² at 1.87–1.96 Å, O–Te 1.2 per nm² at 2.00 Å, Sn–Te 1.2 per nm² at 2.95 Å, Ca–Te 2.4 per nm² at 3.12–3.51 Å", "structure": {"cell_A": [[4.431, 6.381, 0.0], [-8.861, 6.381, 0.0], [0.0, 0.0, 56.0]], "symbols": "Cd Te Zn Te Cd Te Zn Te Cd Te Zn Te Cd Te Zn Te Cd Te Zn Te Cd Te Zn Te Cd Te Zn Te Cd Te Zn Te Cd Te Zn Te Cd Te Zn Te Cd Te Zn Te Cd Te Zn Te Cd Te Zn Te Cd Te Zn Te Cd Te Zn Te O O Ca O Sn Sn O Ca O O O O Ca O Sn Sn O Ca O O O O Ca O Sn Sn O Ca O O O O Ca O Sn Sn O Ca O O O O Ca O Sn Sn O Ca O O O O Ca O Sn Sn O Ca O O O O Ca O Sn Sn O Ca O O O O Ca O Sn Sn O Ca O O O O Ca O Sn Sn O Ca O O O O Ca O Sn Sn O Ca O O O O Ca O Sn Sn O Ca O O O O Ca O Sn Sn O Ca O O O O Ca O Sn Sn O Ca O O O O Ca O Sn Sn O Ca O O", "substrate_atoms": 60, "positions_from_the_learned_potential_A": [[-4.43, 5.92, 8.29], [-2.22, 10.85, 7.57], [-2.22, 9.61, 9.87], [-4.43, 8.13, 9.93], [-4.43, 6.38, 12.14], [-2.22, 11.03, 12.14], [-2.22, 9.57, 14.35], [-4.43, 8.11, 14.35], [-4.43, 6.38, 16.57], [-2.22, 11.03, 16.57], [-2.22, 9.57, 18.78], [-4.43, 8.11, 18.78], [-4.43, 6.38, 21.0], [-2.22, 11.03, 21.0], [-2.15, 9.58, 23.16], [-4.35, 8.11, 23.25], [-4.35, 6.8, 25.75], [-6.34, 4.76, 25.32], [-1.34, 9.78, 27.42], [-4.42, 8.93, 27.63], [-4.43, 12.3, 8.29], [2.21, 4.46, 7.57], [2.21, 3.23, 9.87], [-0.0, 1.75, 9.93], [0.0, 0.0, 12.14], [2.22, 4.65, 12.14], [2.22, 3.19, 14.35], [0.0, 1.73, 14.35], [0.0, 0.0, 16.57], [2.22, 4.65, 16.57], [2.22, 3.19, 18.78], [0.0, 1.73, 18.78], [0.0, 0.0, 21.0], [2.22, 4.65, 21.0], [-6.64, 9.42, 23.07], [-0.04, 1.65, 23.32], [-4.45, 12.21, 25.12], [2.02, 4.51, 25.24], [1.87, 3.06, 27.4], [-0.11, 1.32, 27.25], [-0.0, 5.92, 8.29], [-2.22, 4.46, 7.57], [-2.22, 3.23, 9.87], [-0.0, 8.13, 9.93], [0.0, 6.38, 12.14], [-2.22, 4.65, 12.14], [-2.22, 3.19, 14.35], [-0.0, 8.11, 14.35], [0.0, 6.38, 16.57], [-2.22, 4.65, 16.57], [-2.22, 3.19, 18.78], [-0.0, 8.11, 18.78], [0.0, 6.38, 21.0], [-2.22, 4.65, 21.0], [-2.19, 3.28, 23.27], [0.05, 8.17, 23.16], [-0.0, 6.38, 25.23], [-2.28, 4.81, 25.54], [-1.93, 3.2, 27.54], [0.46, 7.81, 27.6], [-5.68, 8.94, 48.43], [-3.63, 11.89, 48.42], [-7.55, 7.72, 47.82], [1.7, 5.87, 47.81], [2.17, 7.79, 47.38], [0.07, 4.76, 47.38], [-5.7, 6.4, 47.36], [-5.42, 10.95, 47.37], [1.22, 3.35, 46.41], [-0.55, 0.8, 46.4], [-4.94, 8.75, 45.62], [-3.16, 11.3, 45.61], [-0.97, 2.99, 44.94], [2.9, 4.99, 44.9], [-4.39, 12.62, 44.63], [-6.58, 9.46, 44.63], [-7.23, 7.52, 44.45], [-3.31, 9.49, 44.22], [0.69, 3.67, 43.45], [-1.03, 1.17, 43.45], [-5.48, 9.16, 42.89], [-3.76, 11.66, 42.9], [-7.76, 7.9, 42.07], [1.64, 5.92, 41.97], [2.27, 7.85, 41.74], [0.05, 4.66, 41.74], [-5.96, 6.59, 41.51], [-5.43, 10.98, 41.42], [1.15, 3.35, 40.59], [-0.57, 0.85, 40.59], [-5.0, 8.82, 40.03], [-3.28, 11.32, 40.03], [-1.0, 3.01, 39.2], [2.9, 5.0, 39.11], [-4.38, 12.63, 38.88], [-6.59, 9.44, 38.88], [-7.22, 7.51, 38.65], [-3.33, 9.5, 38.55], [0.68, 3.68, 37.72], [-1.05, 1.19, 37.73], [-5.48, 9.16, 37.16], [-3.76, 11.66, 37.16], [-7.76, 7.9, 36.34], [1.64, 5.92, 36.24], [2.27, 7.85, 36.01], [0.05, 4.66, 36.01], [-5.96, 6.59, 35.78], [-5.43, 10.98, 35.68], [1.15, 3.35, 34.86], [-0.57, 0.85, 34.85], [-5.04, 8.83, 34.3], [-3.28, 11.32, 34.25], [-0.99, 3.0, 33.53], [2.88, 5.0, 33.29], [-4.39, 12.65, 33.15], [-6.61, 9.44, 33.14], [-7.24, 7.51, 32.9], [-3.35, 9.41, 32.9], [0.62, 3.63, 31.97], [-1.07, 1.25, 31.95], [-5.58, 9.11, 31.35], [-3.82, 11.79, 31.34], [-7.72, 7.95, 30.62], [1.58, 5.97, 30.49], [2.27, 7.87, 30.26], [0.06, 4.61, 30.31], [-6.05, 6.61, 30.0], [-5.52, 11.0, 30.01], [1.36, 3.57, 29.2], [-0.55, 0.68, 29.16], [-1.25, 5.75, 48.43], [0.8, 8.7, 48.42], [-3.12, 4.53, 47.82], [-2.73, 9.06, 47.81], [-2.26, 10.98, 47.38], [-4.37, 7.95, 47.38], [-1.27, 3.21, 47.36], [-0.98, 7.76, 47.37], [-3.21, 6.54, 46.41], [-4.99, 3.99, 46.4], [-0.51, 5.56, 45.62], [1.27, 8.11, 45.61], [-5.4, 6.18, 44.94], [-1.53, 8.18, 44.9], [0.04, 9.43, 44.63], [-2.15, 6.27, 44.63], [-2.8, 4.33, 44.45], [1.12, 6.3, 44.22], [-3.74, 6.86, 43.45], [-5.46, 4.36, 43.45], [-1.05, 5.97, 42.89], [0.68, 8.47, 42.9], [-3.33, 4.71, 42.07], [-2.79, 9.11, 41.97], [-2.16, 11.04, 41.74], [-4.38, 7.85, 41.74], [-1.53, 3.4, 41.51], [-1.0, 7.79, 41.42], [-3.28, 6.54, 40.59], [-5.01, 4.04, 40.59], [-0.57, 5.63, 40.03], [1.15, 8.13, 40.03], [-5.43, 6.2, 39.2], [-1.54, 8.19, 39.11], [0.05, 9.44, 38.88], [-2.16, 6.25, 38.88], [-2.79, 4.32, 38.65], [1.1, 6.31, 38.55], [-3.75, 6.87, 37.72], [-5.48, 4.38, 37.73], [-1.05, 5.97, 37.16], [0.68, 8.47, 37.16], [-3.33, 4.71, 36.34], [-2.79, 9.11, 36.24], [-2.16, 11.04, 36.01], [-4.38, 7.85, 36.01], [-1.53, 3.4, 35.78], [-1.0, 7.79, 35.68], [-3.28, 6.54, 34.86], [-5.01, 4.04, 34.85], [-0.58, 5.63, 34.28], [1.19, 8.14, 34.25], [-5.44, 6.24, 33.53], [-1.46, 8.15, 33.25], [0.09, 9.48, 33.16], [-2.18, 6.23, 33.15], [-2.75, 4.3, 32.82], [1.07, 6.33, 32.85], [-3.79, 6.98, 32.11], [-5.45, 4.45, 32.07], [-1.0, 5.92, 31.42], [0.69, 8.58, 31.32], [-3.39, 4.69, 30.48], [-2.97, 9.28, 30.61], [-6.57, 4.74, 30.45], [-4.37, 7.74, 30.26], [-1.58, 3.47, 29.57], [-1.24, 7.87, 30.19], [-2.98, 6.59, 29.45], [-5.28, 3.94, 29.17]], "relaxed_positions_A": [[-4.43, 5.92, 8.29], [-2.22, 10.85, 7.57], [-2.22, 9.61, 9.87], [-4.43, 8.13, 9.93], [-4.43, 6.38, 12.14], [-2.22, 11.03, 12.14], [-2.22, 9.57, 14.35], [-4.43, 8.11, 14.35], [-4.43, 6.38, 16.57], [-2.22, 11.03, 16.57], [-2.22, 9.57, 18.78], [-4.43, 8.11, 18.78], [-4.43, 6.38, 21.0], [-2.22, 11.03, 21.0], [-2.18, 9.59, 23.19], [-4.37, 8.11, 23.24], [-4.34, 6.75, 25.75], [-6.39, 4.8, 25.31], [-1.56, 9.78, 27.49], [-4.33, 8.86, 27.59], [-4.43, 12.3, 8.29], [2.21, 4.46, 7.57], [2.21, 3.23, 9.87], [-0.0, 1.75, 9.93], [0.0, 0.0, 12.14], [2.22, 4.65, 12.14], [2.22, 3.19, 14.35], [0.0, 1.73, 14.35], [0.0, 0.0, 16.57], [2.22, 4.65, 16.57], [2.22, 3.19, 18.78], [0.0, 1.73, 18.78], [0.0, 0.0, 21.0], [2.22, 4.65, 21.0], [-6.68, 9.41, 23.09], [-0.07, 1.62, 23.32], [-4.5, 12.22, 25.24], [1.98, 4.48, 25.25], [1.92, 3.07, 27.48], [-0.15, 1.38, 27.31], [-0.0, 5.92, 8.29], [-2.22, 4.46, 7.57], [-2.22, 3.23, 9.87], [-0.0, 8.13, 9.93], [0.0, 6.38, 12.14], [-2.22, 4.65, 12.14], [-2.22, 3.19, 14.35], [0.0, 8.11, 14.35], [0.0, 6.38, 16.57], [-2.22, 4.65, 16.57], [-2.22, 3.19, 18.78], [0.0, 8.11, 18.78], [0.0, 6.38, 21.0], [-2.22, 4.65, 21.0], [-2.23, 3.23, 23.25], [0.01, 8.14, 23.15], [-0.09, 6.33, 25.23], [-2.34, 4.73, 25.46], [-2.2, 3.08, 27.47], [0.18, 7.82, 27.52], [-5.72, 9.1, 48.49], [-3.68, 12.05, 48.49], [-7.6, 7.88, 47.88], [1.66, 6.03, 47.87], [2.13, 7.95, 47.44], [0.02, 4.92, 47.44], [-5.75, 6.56, 47.42], [-5.46, 11.11, 47.43], [1.18, 3.51, 46.47], [-0.6, 0.96, 46.46], [-4.98, 8.91, 45.68], [-3.21, 11.46, 45.67], [-1.02, 3.15, 45.0], [2.85, 5.15, 44.96], [-4.43, 12.78, 44.69], [-6.63, 9.62, 44.69], [-7.28, 7.68, 44.51], [-3.35, 9.65, 44.28], [0.65, 3.83, 43.51], [-1.08, 1.34, 43.51], [-5.53, 9.32, 42.95], [-3.8, 11.82, 42.96], [-7.81, 8.07, 42.13], [1.59, 6.08, 42.04], [2.22, 8.01, 41.81], [0.01, 4.82, 41.81], [-6.01, 6.75, 41.58], [-5.47, 11.15, 41.48], [1.11, 3.51, 40.65], [-0.62, 1.01, 40.65], [-5.05, 8.99, 40.09], [-3.32, 11.48, 40.09], [-1.04, 3.17, 39.26], [2.85, 5.16, 39.17], [-4.43, 12.8, 38.94], [-6.64, 9.61, 38.94], [-7.27, 7.67, 38.71], [-3.38, 9.66, 38.61], [0.63, 3.84, 37.78], [-1.1, 1.35, 37.79], [-5.53, 9.32, 37.22], [-3.8, 11.82, 37.22], [-7.81, 8.07, 36.4], [1.59, 6.08, 36.3], [2.22, 8.01, 36.07], [0.01, 4.82, 36.07], [-6.01, 6.75, 35.84], [-5.47, 11.15, 35.74], [1.11, 3.51, 34.92], [-0.62, 1.01, 34.91], [-5.09, 9.02, 34.39], [-3.32, 11.48, 34.34], [-1.0, 3.22, 33.53], [2.87, 5.16, 33.39], [-4.42, 12.82, 33.21], [-6.66, 9.61, 33.18], [-7.26, 7.66, 32.99], [-3.44, 9.6, 32.91], [0.64, 3.86, 31.97], [-1.0, 1.45, 32.0], [-5.56, 9.24, 31.46], [-3.82, 11.87, 31.46], [-7.74, 8.17, 30.7], [1.71, 6.07, 30.59], [2.26, 7.93, 30.37], [0.05, 4.86, 30.04], [-6.11, 6.77, 30.06], [-5.48, 11.06, 30.07], [1.58, 3.56, 29.25], [-0.5, 0.76, 29.18], [-1.29, 5.91, 48.49], [0.75, 8.86, 48.49], [-3.17, 4.69, 47.88], [-2.77, 9.22, 47.87], [-2.31, 11.14, 47.44], [-4.41, 8.11, 47.44], [-1.32, 3.37, 47.42], [-1.03, 7.92, 47.43], [-3.25, 6.7, 46.47], [-5.03, 4.15, 46.46], [-0.55, 5.72, 45.68], [1.22, 8.27, 45.67], [-5.45, 6.34, 45.0], [-1.58, 8.35, 44.96], [-0.0, 9.59, 44.69], [-2.2, 6.43, 44.69], [-2.85, 4.49, 44.51], [1.08, 6.46, 44.28], [-3.78, 7.02, 43.51], [-5.51, 4.53, 43.51], [-1.1, 6.13, 42.95], [0.63, 8.63, 42.96], [-3.38, 4.88, 42.13], [-2.84, 9.27, 42.04], [-2.21, 11.2, 41.81], [-4.43, 8.01, 41.81], [-1.58, 3.56, 41.58], [-1.04, 7.95, 41.48], [-3.32, 6.7, 40.65], [-5.05, 4.2, 40.65], [-0.62, 5.8, 40.09], [1.11, 8.29, 40.09], [-5.47, 6.36, 39.26], [-1.58, 8.35, 39.17], [0.0, 9.61, 38.94], [-2.21, 6.42, 38.94], [-2.84, 4.48, 38.71], [1.05, 6.47, 38.61], [-3.8, 7.03, 37.78], [-5.53, 4.54, 37.79], [-1.1, 6.13, 37.22], [0.63, 8.63, 37.22], [-3.38, 4.88, 36.4], [-2.84, 9.27, 36.3], [-2.21, 11.2, 36.07], [-4.43, 8.01, 36.07], [-1.58, 3.56, 35.84], [-1.04, 7.95, 35.74], [-3.32, 6.7, 34.92], [-5.05, 4.2, 34.91], [-0.65, 5.79, 34.4], [1.12, 8.26, 34.34], [-5.47, 6.36, 33.59], [-1.57, 8.38, 33.41], [0.04, 9.59, 33.22], [-2.23, 6.41, 33.2], [-2.82, 4.46, 32.9], [0.97, 6.38, 32.86], [-3.85, 7.18, 32.22], [-5.45, 4.57, 32.09], [-1.01, 6.15, 31.64], [0.65, 8.64, 31.43], [-3.35, 4.72, 30.5], [-3.02, 9.42, 30.59], [-6.57, 4.87, 30.49], [-4.41, 7.84, 30.35], [-1.96, 3.25, 29.41], [-1.28, 7.94, 30.27], [-3.03, 6.67, 29.58], [-5.34, 4.07, 29.16]], "largest_force_eV_per_A": 0.067}, "run_times": ["structure search with the learned potential PET-MAD and D3 (200 atoms): 481 s on 16 vCPUs (AMD EPYC).", "r²SCAN+rVV10 potentials and edges of a bulk crystal in our DFT code, 2 runs (4 to 20 atoms): 5 to 6 s each on 16 vCPUs (AMD EPYC).", "HSE06 band edges of a bulk crystal in our DFT code (4 atoms): 8 s on 16 vCPUs (AMD EPYC).", "HSE06 band edges of a bulk crystal in our DFT code (20 atoms): 8 s on 60 vCPUs (AMD EPYC).", "r²SCAN+rVV10 relaxation of a slab in our DFT code, 6 runs (60 to 200 atoms): 34 to 2,588 s each on 16 vCPUs (AMD EPYC, Intel Xeon).", "r²SCAN+rVV10 single point of a slab in our DFT code, 5 runs (60 to 200 atoms): 58 to 464 s each on 16 vCPUs (AMD EPYC)."]}